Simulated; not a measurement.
{"formula": "TiNbGa6", "space_group": "P4/mmm", "property": "plasma frequency and Fermi velocity", "method": {"name": "r²SCAN", "program": "The DFT code and BoltzTraP2 26.3.1", "known_error": "In our tests on 28 metals, its plasma frequencies missed the measured ones by 13% in the median and were mostly too high, most of all in the magnets Fe and FeSn, at 1.7 and 2.6 times the measured."}, "notes": ["BoltzTraP2 interpolated the bands from 400 irreducible k-points. The sums over the Fermi surface are at 300 K, without spin–orbit coupling. The plasma frequency is Drude's, unscreened. All electrons are taken to have one mean free path λ, which isn't calculated. Correlations that make electrons heavier are left out."], "structure": {"cell": {"a": 3.771, "c": 8.745}, "sites": [["Ti", "1a", 0, 0, 0], ["Nb", "1d", 0.5, 0.5, 0.5], ["Ga", "1b", 0, 0, 0.5], ["Ga", "1c", 0.5, 0.5, 0], ["Ga", "4i", 0, 0.5, 0.2474]], "relaxed_in": "r²SCAN", "starting_structure": "a guess, made by putting other elements into another crystal's structure, and relaxing or resizing it with learned potentials"}, "values": {"plasma_frequency_eV": 3.19, "rms_fermi_velocity_1e5_m_per_s": 5.5, "resistivity_times_mean_free_path_1e-16_ohm_m2": 27.1, "lowest_plasma_frequency_eV": 2.99, "highest_plasma_frequency_eV": 3.29, "resistivity_times_mean_free_path_along_best_axis_1e-16_ohm_m2": 25.5, "resistivity_times_mean_free_path_along_worst_axis_1e-16_ohm_m2": 31.2}, "ground_state": {"method": "r²SCAN", "program": "dft", "energy_above_hull_meV_per_atom": 0, "magnetic_order": "none"}, "notes_on_the_results": {"notes": ["The plasma frequency is 3.29 eV in the ab plane and 2.99 along c, with a root mean square of 3.19. On their own k-mesh, these sums have 0.20 states per eV and atom at the Fermi level.", "The resistivity times λ is 25.5 × 10⁻¹⁶ Ω m² in the ab plane and 31.2 along c, with a harmonic mean of 27.1."]}, "run_times": {"this_property": ["r²SCAN single point with band energies, 2 runs (8 atoms, 384 k-points): 12 s (bands at 72 k-points) and 14 s (bands at 165 k-points) on 4 vCPUs (AMD EPYC).", "r²SCAN single point with band energies, 3 runs (8 atoms, 384 k-points): from 9 s to 9 s (both of those: bands at 320 k-points) on 16 vCPUs (AMD EPYC), summing to 27 s.", "BoltzTraP2, band interpolation and Boltzmann transport, 3 runs (8 atoms, 4 bands): from 4 s (165 irreducible k-points) to 6 s (400 irreducible k-points) on 4 vCPUs (AMD EPYC), summing to 15 s.", "Together these used 9.9 vCPU-minutes."]}}